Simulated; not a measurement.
{"formula": "V2Se3", "space_group": "P-1", "property": "orbital make-up of the electronic states", "method": {"name": "r²SCAN, with Löwdin's projections of the states", "program": "our DFT code", "known_error": "In our tests on 61 crystals, our DFT code and VASP agreed within 0.05 eV on a centre and 1 point on a share nine times in ten, but another choice of orbitals often changes a share by 10 to 60% of itself, and typically moves a centre by 0.1 eV, or by 0.3 for an early metal's d and 0.7 for a metal's p."}, "notes": ["Our DFT code projects the states on free atoms' orbitals, made orthogonal by Löwdin's method, and our own script averages over energy, so counts and shares are approximate.", "A shell's centre is the mean energy of the middle 80% of its filled states, over all its element's atoms, and its marks are the means around their 10% and 90% points. Its count includes its share of the bonds, so a formally empty shell has one too.", "Energies are from the valence-band top, and states are counted down to −17 eV. A shell may have gaps between its marks, so its centre is a mean and needn't be a level. Weight in a distant band can pull a mark far out, and the centre too.", "The shares of the highest filled and the lowest empty state are means over any states that are degenerate with them. Those within 0.3 eV can differ, since a flatter band nearby can outweigh that state.", "The rest of the states lies in shells that aren't named, such as most elements' outer s, or in no orbital, as between the atoms. Most metals' empty p shells aren't projected on, so their neighbours' counts and shares take in part of that weight.", "These states are calculated without spin–orbit coupling, which would split Se 4p.", "The remaining notes are on the crystal's structure and ground state.", "r²SCAN can choose the wrong magnetic order, or give one to a crystal that really has none."], "caution": "The crystal's structure or ground state is in some doubt; see the notes after the results.", "values": {"filled_shells": {"V 3d": {"electrons_per_atom": 3.7, "centre_eV": -1.91, "lower_mark_eV": -4.9, "upper_mark_eV": -0.4}, "Se 4p": {"electrons_per_atom": 4.6, "centre_eV": -3.27, "lower_mark_eV": -5.2, "upper_mark_eV": -1.4}}, "shares_within_0.3_eV_of_the_valence_band_top_percent": {"V 3d": 73, "Se 4p": 24, "the rest": 3}, "shares_within_0.3_eV_of_the_conduction_band_bottom_percent": {"V 3d": 82, "Se 4p": 16, "the rest": 3}, "shares_of_the_highest_filled_state_percent": {"V 3d": 75, "Se 4p": 23, "the rest": 2}, "shares_of_the_lowest_empty_state_percent": {"V 3d": 84, "Se 4p": 12, "the rest": 4}, "other_spins_edge_below_the_valence_band_top_eV": 0.29, "other_spins_edge_above_the_conduction_band_bottom_eV": 0.59, "top_and_bottom_have_opposite_spins": false}, "structure": {"cell": {"a": 6.916, "b": 7.253, "c": 8.651, "alpha": 90.57, "beta": 104.54, "gamma": 104.71}, "sites": [["V", "2i", 0.0155, 0.2458, 0.0314], ["V", "2i", 0.3016, 0.5485, 0.3259], ["V", "2i", 0.3208, 0.1095, 0.3156], ["V", "2i", 0.3368, 0.3237, 0.8214], ["Se", "2i", 0.033, 0.2515, 0.3186], ["Se", "2i", 0.0572, 0.7703, 0.2811], ["Se", "2i", 0.2738, 0.5675, 0.0252], ["Se", "2i", 0.2783, 0.0674, 0.0203], ["Se", "2i", 0.3884, 0.5906, 0.6355], ["Se", "2i", 0.4241, 0.1147, 0.6292]], "relaxed_in": "r²SCAN", "starting_structure": "a guess, made by putting other elements into another crystal's structure, and relaxing or resizing it with learned potentials"}, "ground_state": {"method": "r²SCAN", "program": "our DFT code", "energy_above_hull_meV_per_atom": 4, "magnetic_order": "ferromagnetic"}, "notes_on_the_results": {"notes": ["The remaining notes are on the crystal's structure and ground state.", "Calculated moments can open a gap as narrow as this crystal's in one that is really a metal, as r²SCAN's do in TaSe₂, though a real gap may also be wider."]}, "run_times": {"this_property": ["Our DFT code, r²SCAN single point with density of states (20 atoms, 150 k-points, 504-point k-mesh for the density of states, spin-polarised): 7.0 min on 16 vCPUs (AMD EPYC)."]}}